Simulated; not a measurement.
{"title": "Ar dissolved in TiSi₂, between its sites and at its vacancies", "series": ["Ar in silicides, at vacancies", "Ar in silicides, between the sites", "Light impurities in TiSi₂, at Si vacancies", "Light impurities in TiSi₂, at Ti vacancies", "Light impurities in TiSi₂, between the sites"], "method": "Plane-wave PAW DFT in VASP 6.6.1, in a neutral periodic cell of the ideal crystal, of fixed size, with no spin–orbit coupling. The supercells have no spin, though PBEsol tested the guest's main structures for a moment. The learned potentials PET-OMat-S 1.0 and PET-MAD-S 1.6 proposed structures and shaped the optimiser's steps, and give none of the values. r²SCAN relaxed them with quicker settings: a coarse 2×2×2 k-mesh, a smearing of 0.2 eV, a cutoff of 400 eV, and softer PAW datasets, some with fewer semicore shells. Those also gave the guest's force constants, by central differences with the host held still. Its final energies are single points at 500 eV, with the recommended or harder datasets, on a 5×5×5 mesh in the coarse mesh's density (Harris's energy), extrapolated from a smearing of 0.1 eV to none. For those each structure was given any symmetry that it had within 0.1 Å, and stretched to those datasets' lattice, which was relaxed at 800 eV. r²SCAN+rVV10, PBEsol and RPBE gave single points at those structures on the coarse mesh, stretched to each one's own lattice (for r²SCAN+rVV10 only to first order, by the pressure), and take r²SCAN's correction for the mesh and its force constants. Each relaxed its own gases and elements.", "search": "Each potential relaxed the guest from starts all over the crystal and within 2.8 Å of each vacancy, and shook the lowest forms. Forms with a neighbour of another element in the vacancy, and the guest at that neighbour's site, were also sought. r²SCAN screened the unlike low ones by single points, and relaxed the likeliest. A lower form can be missed, and the guest meets no other defect or guest. Twenty random cases were searched again, harder and from another seed but with the same potentials. They gave no lower interstitial, and one trap that was 0.04 eV lower. ", "definitions": "A solution energy is that of putting one guest atom in the crystal, in the lowest form found, and is positive where that costs energy. It's static unless it has the zero-point energies, of the guest and the gas alone. At a vacancy the guest may take the empty site or lie beside it, and the removed atom joins its own pure element (diamond-cubic Si; hexagonal close-packed Ti), so those energies are lower in a crystal that is poor in that element, and the sites are not for one equilibrium. A binding energy is that gained when an interstitial guest meets a vacancy that is already there. A solubility is the guests per host atom in equilibrium with 1 bar of each named gas, for an ideal gas and guests that don't meet. Above about −2 it only says how far the guest's activity must fall for the solution to be dilute, and any compound that the guest forms with the host would cap it. Values at a temperature count the guest's own harmonic vibrations and its equivalent places, but not the host's vibrations, expansion, melting or changes of phase, which can be worth a decade or two. A relaxation volume is the defect's swelling of the crystal at a fixed shape: the rise in the cell's pressure times its volume, over the bulk modulus for an even scaling of the perfect crystal. A free crystal's can differ much where the crystal is anisotropic or its atoms shift under pressure, and a small one even in sign. The strain energy is roughly what the even swelling would release, and hasn't been taken off.", "known_errors": "We found no sound measurement for this sort of guest and host, so these values are unchecked. In tests, a still finer mesh moved solution and binding energies by up to 0.07 eV (6%) in eight cases, harder datasets at 600 eV by up to 0.04 eV (1%) in six, and a self-consistent density moved five solution energies by up to 0.03 eV (1%). Seventeen metals' vacancies were within 3% of a second program's. The fine mesh's own correction can be 0.6 eV (20 to 60%), so the other methods, which borrow it, aren't wholly independent. The cell's size wasn't tested. Relaxation volumes come from the coarse mesh, and were up to 12% off for five interstitials, and probably about 20% for copper's vacancy, though one doubtful test gave 50%.", "doubts": ["Some of these results are doubtful; see the notes after them."], "host": {"name": "TiSi₂", "structure": "the C54 phase", "space_group": "Fddd (70)", "r²SCAN lattice constants, Å": [4.783, 8.236, 8.526], "r²SCAN bulk modulus, under a uniform stretch with no relaxation, GPa": 151, "supercell": "96 sites, about 12 Å or more from their images", "formation energy, eV per atom": {"r²SCAN": -0.52, "r²SCAN+rVV10": -0.55, "PBEsol": -0.67, "RPBE": -0.52}, "r²SCAN mean Bader charges, e": {"Ti": 1.23, "Si": -0.62}}, "forms": {"as an interstitial": {"solution energy, eV": {"from Ar gas": {"static": {"r²SCAN": 8.43, "r²SCAN+rVV10": 8.36, "PBEsol": 8.56, "RPBE": 8.74}, "with zero-point energies": {"r²SCAN": 8.47, "r²SCAN+rVV10": 8.4, "PBEsol": 8.6, "RPBE": 8.78}}}, "agreement": "r²SCAN, r²SCAN+rVV10, PBEsol and RPBE put the static solution energy from Ar gas from 8.36 to 8.74 eV, a spread of 5% of r²SCAN's value.", "log₁₀ of the solubility in this form": {"under Ar": {"100 °C": {"r²SCAN": -121.0, "r²SCAN+rVV10": -120.1, "PBEsol": -122.7, "RPBE": -125.2}, "400 °C": {"r²SCAN": -70.1, "r²SCAN+rVV10": -69.6, "PBEsol": -71.1, "RPBE": -72.4}, "800 °C": {"r²SCAN": -46.5, "r²SCAN+rVV10": -46.1, "PBEsol": -47.1, "RPBE": -47.9}}}, "r²SCAN's lowest form": {"form": "The guest is on a site of Si, 0.26 Å from its centre. Site with no atom of its own within 0.7 Å: Si (2.4 Å from the guest). An atom of Si (3.1 Å from the guest) lies off the sites, or shares one. An atom of Si (3.1 Å from the guest) lies off the sites, or shares one.", "guest's nearest atoms' distances, Å": {"Ti": [2.67, 2.67, 2.68, 2.68, 3.11], "Si": [2.85, 2.85, 3.01, 3.01, 3.11, 3.11, 3.17, 3.17, 3.36, 3.36]}, "guest's Bader charge, e": -0.23, "guest's Bader volume, Å³": 15.8, "quanta of the guest's vibrations, meV": [21, 27, 28], "relaxation volume, Å³": 28.2, "strain energy of the fixed cell, eV": 0.28, "atoms around the guest (x y z from it, Å)": "Ti -1.21 1.03 2.14; Ti 1.21 1.03 -2.14; Ti -2.47 -1.04 0.00; Ti 2.47 -1.04 0.00; Si -1.48 -0.49 -2.38; Si 1.48 -0.49 2.38; Si -2.42 1.78 0.01; Si 2.42 1.78 -0.01; Ti 0.00 3.11 0.00; Si -0.95 -2.90 0.63; Si 0.95 -2.90 -0.63; Si -1.43 -1.54 2.38; Si 1.43 -1.54 -2.38; Si -1.17 2.32 -2.13; Si 1.17 2.32 2.13"}}, "at the Si vacancy": {"lone vacancy's formation energy, eV": {"r²SCAN": 2.46, "r²SCAN+rVV10": 2.6, "PBEsol": 2.92, "RPBE": 2.37}, "solution energy, with the making of the vacancy, eV": {"from Ar gas": {"static": {"r²SCAN": 6.3, "r²SCAN+rVV10": 6.21, "PBEsol": 6.33, "RPBE": 6.67}, "with zero-point energies": {"r²SCAN": 6.34, "r²SCAN+rVV10": 6.24, "PBEsol": 6.37, "RPBE": 6.71}}}, "binding energy, eV": {"static": {"r²SCAN": 4.59, "r²SCAN+rVV10": 4.75, "PBEsol": 5.15, "RPBE": 4.44}, "with zero-point energies": {"r²SCAN": 4.59, "r²SCAN+rVV10": 4.75, "PBEsol": 5.15, "RPBE": 4.44}}, "agreement": "r²SCAN, r²SCAN+rVV10, PBEsol and RPBE put the static binding energy from 4.44 to 5.15 eV, a spread of 15% of r²SCAN's value.", "log₁₀ of the vacancies per host atom that would trap half of the guests": {"100 °C": {"r²SCAN": -62.2, "r²SCAN+rVV10": -64.4, "PBEsol": -69.7, "RPBE": -60.1}, "400 °C": {"r²SCAN": -34.5, "r²SCAN+rVV10": -35.8, "PBEsol": -38.7, "RPBE": -33.4}, "800 °C": {"r²SCAN": -21.7, "r²SCAN+rVV10": -22.5, "PBEsol": -24.3, "RPBE": -21.0}}, "in r²SCAN": {"form": "The guest is on a site of Si, 0.07 Å from its centre.", "guest's nearest atoms' distances, Å": {"Ti": [2.58, 2.58, 2.72, 2.72, 2.88], "Si": [2.81, 2.87, 2.87, 2.95, 2.95, 3.18, 3.18, 3.26, 3.26]}, "guest's Bader charge, e": -0.26, "guest's Bader volume, Å³": 15.4, "quanta of the guest's vibrations, meV": [23, 27, 27], "relaxation volume, Å³": 9.4, "strain energy of the fixed cell, eV": 0.03, "atoms around the guest (x y z from it, Å)": "Ti 1.21 -0.80 2.14; Ti -1.21 -0.80 -2.14; Ti 2.40 1.28 -0.01; Ti -2.40 1.28 0.01; Si 0.00 2.81 0.00; Si 1.45 0.67 -2.38; Si -1.45 0.67 2.38; Ti 0.00 -2.88 0.00; Si 2.47 -1.60 0.03; Si -2.47 -1.60 -0.03; Si 1.21 2.02 2.14; Si -1.21 2.02 -2.14; Si 1.19 -2.15 -2.14; Si -1.19 -2.15 2.14"}}, "at the Ti vacancy": {"lone vacancy's formation energy, eV": {"r²SCAN": 4.17, "r²SCAN+rVV10": 4.26, "PBEsol": 4.15, "RPBE": 3.83}, "solution energy, with the making of the vacancy, eV": {"from Ar gas": {"static": {"r²SCAN": 9.63, "r²SCAN+rVV10": 9.55, "PBEsol": 9.37, "RPBE": 9.62}, "with zero-point energies": {"r²SCAN": 9.67, "r²SCAN+rVV10": 9.59, "PBEsol": 9.41, "RPBE": 9.66}}}, "binding energy, eV": {"static": {"r²SCAN": 2.97, "r²SCAN+rVV10": 3.07, "PBEsol": 3.34, "RPBE": 2.95}, "with zero-point energies": {"r²SCAN": 2.97, "r²SCAN+rVV10": 3.07, "PBEsol": 3.34, "RPBE": 2.95}}, "agreement": "r²SCAN, r²SCAN+rVV10, PBEsol and RPBE put the static binding energy from 2.95 to 3.34 eV, a spread of 13% of r²SCAN's value.", "log₁₀ of the vacancies per host atom that would trap half of the guests": {"100 °C": {"r²SCAN": -40.9, "r²SCAN+rVV10": -42.2, "PBEsol": -45.8, "RPBE": -40.6}, "400 °C": {"r²SCAN": -23.0, "r²SCAN+rVV10": -23.7, "PBEsol": -25.8, "RPBE": -22.8}, "800 °C": {"r²SCAN": -14.7, "r²SCAN+rVV10": -15.2, "PBEsol": -16.4, "RPBE": -14.6}}, "in r²SCAN": {"form": "The guest is on a site of Si, 0.09 Å from its centre. An atom of Si (3.0 Å from the guest) stands on a site of Ti.", "guest's nearest atoms' distances, Å": {"Ti": [2.62, 2.73, 2.75, 2.86], "Si": [2.83, 2.87, 2.94, 2.95, 2.98, 2.98, 3.19, 3.25, 3.25, 3.29]}, "guest's Bader charge, e": -0.21, "guest's Bader volume, Å³": 16.0, "quanta of the guest's vibrations, meV": [23, 26, 27], "relaxation volume, Å³": 13.7, "strain energy of the fixed cell, eV": 0.07, "atoms around the guest (x y z from it, Å)": "Ti 1.21 -0.76 -2.20; Ti -2.39 1.33 -0.11; Ti 2.42 1.30 -0.07; Si 0.03 2.83 -0.09; Ti -0.01 -2.86 -0.03; Si -1.38 0.64 -2.43; Si 2.49 -1.55 -0.11; Si -2.48 -1.60 -0.02; Si 1.63 0.83 2.35; Si -1.39 -1.26 2.32; Si -1.19 2.15 2.04; Si 1.22 2.04 -2.22; Si -1.17 -2.09 -2.20; Si 1.32 -2.21 2.04"}}}, "notes_on_the_results": {"doubts": ["The fixed cell holds 0.28 eV of strain with the lowest interstitial, and in a larger one its energy would probably be lower by half of that or more."]}, "run_times": ["a perfect crystal, relaxed in r²SCAN in VASP, 4 runs (2 to 6 atoms): 74 to 2,178 s each on 32 vCPUs (AMD EPYC, Intel Xeon).", "a perfect crystal, relaxed in PBEsol in VASP, 3 runs (2 to 6 atoms): 35 to 829 s each on 32 vCPUs (AMD EPYC).", "a perfect crystal, relaxed in RPBE in VASP, 3 runs (2 to 6 atoms): 33 to 1,400 s each on 32 vCPUs (AMD EPYC, Intel Xeon).", "a perfect crystal, relaxed in r²SCAN+rVV10 in VASP, 3 runs (2 to 6 atoms): 77 to 1,338 s each on 32 vCPUs (AMD EPYC).", "a reference gas, relaxed in r²SCAN in VASP, with its vibrations (1 atoms): 55 s on 16 vCPUs (AMD EPYC).", "a reference gas, relaxed in PBEsol in VASP, with its vibrations (1 atoms): 25 s on 16 vCPUs (Intel Xeon).", "a reference gas, relaxed in RPBE in VASP, with its vibrations (1 atoms): 31 s on 16 vCPUs (AMD EPYC).", "a reference gas, relaxed in r²SCAN+rVV10 in VASP, with its vibrations (1 atoms): 80 s on 16 vCPUs (Intel Xeon).", "single points in r²SCAN and r²SCAN+rVV10 in VASP, with Bader charges by critic2, and r²SCAN's levels on the fine mesh, 11 runs (95 to 97 atoms): 1,942 to 7,885 s each on 32 vCPUs (AMD EPYC, Intel Xeon).", "a PBEsol single point in VASP, on the coarse mesh, 11 runs (95 to 97 atoms): 435 to 645 s each on 16 vCPUs (AMD EPYC, Intel Xeon).", "a RPBE single point in VASP, on the coarse mesh, 11 runs (95 to 97 atoms): 398 to 1,033 s each on 16 vCPUs (AMD EPYC, Intel Xeon).", "a search for forms and paths with the learned potential PET-OMat-S 1.0, which only proposes structures (97 atoms): 1,340 s on 8 vCPUs (AMD EPYC).", "a search for forms and paths with the learned potential PET-MAD-S 1.6, which only proposes structures (97 atoms): 2,665 s on 8 vCPUs (AMD EPYC).", "the choice of the next runs, with any further paths from the learned potential PET-OMat-S 1.0, 24 runs: 3 to 186 s each on 4 vCPUs (AMD EPYC, Intel Xeon).", "a r²SCAN single point in VASP, to screen a proposed structure, 163 runs (95 to 97 atoms): 312 to 766 s each on 16 vCPUs (AMD EPYC, Intel Xeon).", "a r²SCAN relaxation in VASP, with the guest's force constants, 11 runs (96 to 97 atoms): 1,284 to 3,769 s each on 32 vCPUs (AMD EPYC, Intel Xeon).", "a r²SCAN search for a saddle in VASP, with the guest's force constants and a descent to its ends, 11 runs (97 atoms): 1,079 to 7,507 s each on 32 vCPUs (AMD EPYC, Intel Xeon).", "a r²SCAN search for a saddle in VASP, from an elastic band, with the guest's force constants and a descent to its ends (97 atoms): 1,998 s on 32 vCPUs (AMD EPYC).", "PBEsol single points in VASP, with and without spin, 4 runs (96 to 97 atoms): 1,011 to 2,219 s each on 16 vCPUs (AMD EPYC).", "a search for single sites' forms with the learned potential PET-MAD-S 1.6, which only proposes structures, 2 runs (95 atoms): 234 to 394 s each on 4 vCPUs (AMD EPYC).", "a search for single sites' forms with the learned potential PET-OMat-S 1.0, which only proposes structures, 2 runs (95 atoms): 161 to 222 s each on 4 vCPUs (AMD EPYC).", "a r²SCAN relaxation in VASP, 2 runs (95 atoms): 651 to 795 s each on 32 vCPUs (AMD EPYC).", "a search for the guest's forms at a vacancy with the learned potential PET-OMat-S 1.0, which only proposes structures, 4 runs (96 atoms): 119 to 188 s each on 8 vCPUs (AMD EPYC).", "a search for the guest's forms at a vacancy with the learned potential PET-MAD-S 1.6, which only proposes structures, 2 runs (96 atoms): 228 to 288 s each on 8 vCPUs (AMD EPYC)."]}